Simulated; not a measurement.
{"formula": "Ti3Cu4Sn4", "space_group": "Immm", "property": "plasma frequency and Fermi velocity", "method": {"name": "r²SCAN", "program": "The DFT code and BoltzTraP2 26.3.1", "known_error": "In our tests on 28 metals, its plasma frequencies missed the measured ones by 13% in the median and were mostly too high, most of all in the magnets Fe and FeSn, at 1.7 and 2.6 times the measured."}, "notes": ["BoltzTraP2 interpolated the bands from 454 irreducible k-points. The sums over the Fermi surface are at 300 K, without spin–orbit coupling. The plasma frequency is Drude's, unscreened. All electrons are taken to have one mean free path λ, which isn't calculated. Correlations that make electrons heavier are left out.", "These are the figures of the magnetic order that is given, and can change much with that order.", "The remaining notes are on the crystal's structure and ground state.", "r²SCAN can give a metal moments that are too large, or that the real one lacks, and can choose the wrong order."], "structure": {"cell": {"a": 4.14, "b": 6.922, "c": 13.483}, "sites": [["Ti", "2a", 0, 0, 0], ["Ti", "4j", 0.5, 0, 0.3802], ["Cu", "8l", 0, 0.3024, 0.3204], ["Sn", "4h", 0, 0.2097, 0.5], ["Sn", "4i", 0, 0, 0.2137]], "relaxed_in": "r²SCAN", "starting_structure": "a guess, made by putting other elements into a structure that a learned potential had relaxed, and scaling its cell"}, "values": {"plasma_frequency_eV": 2.3, "rms_fermi_velocity_1e5_m_per_s": 3.17, "resistivity_times_mean_free_path_1e-16_ohm_m2": 34.1, "lowest_plasma_frequency_eV": 1.96, "highest_plasma_frequency_eV": 2.7, "resistivity_times_mean_free_path_along_best_axis_1e-16_ohm_m2": 26.2, "resistivity_times_mean_free_path_along_worst_axis_1e-16_ohm_m2": 41.8, "spin_polarisation_of_current_percent": -56}, "ground_state": {"method": "r²SCAN", "program": "dft", "energy_above_hull_meV_per_atom": 135, "magnetic_order": "ferromagnetic"}, "notes_on_the_results": {"notes": ["The plasma frequency is 2.70 eV along b, 2.16 along a and 1.96 along c, with a root mean square of 2.30.", "The resistivity times λ is 26.2 × 10⁻¹⁶ Ω m² along b, 38.5 along a and 41.8 along c, with a harmonic mean of 34.1.", "The mean plasma frequency is 1.07 eV for the majority spin and 2.03 eV for the minority spin, which add in squares. In these sums the two spins have 0.17 and 0.18 states per eV and atom, with root-mean-square velocities of 2.12 and 3.91 × 10⁵ m/s. With one relaxation time, the current's spin polarisation is 56%, in favour of the minority spin."]}, "run_times": {"this_property": ["r²SCAN single point with band energies, 5 runs (11 atoms, 480 k-points, spin-polarised): from 21 s (bands at 77 k-points) to 52 s (bands at 320 k-points) on 16 vCPUs (AMD EPYC), summing to 3.0 min.", "BoltzTraP2, band interpolation and Boltzmann transport, 3 runs (11 atoms): from 5 s (11 bands, 77 irreducible k-points) to 6 s (13 bands, 454 irreducible k-points) on 4 vCPUs (AMD EPYC), summing to 16 s.", "Together these used 49 vCPU-minutes."]}}